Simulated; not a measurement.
{"material": "C2/m Al₂O₃(100) on P6₃/mmc K₃P(10-11)", "family": "junctions of semiconductors and insulators", "design": {"substrate": "K3P", "film": "Al2O3 C2/m", "fit": 1}, "method": "One abrupt interface between two stoichiometric slabs in vacuum, at 0 K, with the film strained to the substrate. Indices are on the axes of each space group's standard setting. Each crystal was relaxed beforehand in r²SCAN+rVV10 in VASP. The learned potential PET-MAD ranked its faces and endings, and with D3 chose the arrangement, and but for magnetic metals and some other magnets set the film's thinning and inner displacements and each slab's far face, which DFT holds as they are. r²SCAN+rVV10 in our DFT code (PAW, 480 eV, dipole correction) relaxed up to 6 Å on each side of the interface, and the same atoms of each slab alone, for up to three pairs of endings. The values are those of the pair with the highest work of separation less the cost of its two cuts, which is the potential's less what the bare slabs gain in DFT. Band edges are those of the unstrained bulk crystals in HSE06, plus any spin–orbit shift from r²SCAN in VASP, lined up by the atoms' potentials in each slab's middle, and followed to the interface along any field there.", "check_against_measurements": {"summary": "The valence offsets were compared with published measurements on 103 pairs, whatever face was measured, and the conduction offsets on 40, many of them derived from measured gaps. They were 0.91 and 0.93 eV off (root mean square). Half of the valence offsets were within 0.38 eV, but 19 missed by over 1 eV, and the worst by 3.9 eV. Sorted afterwards, those with a face that is said to be made neutral by a partly filled plane, or with a warning of a field, did no better than predicting no change, and those with a gap of over 6 eV were about 1.2 eV off. The work and the dipole are unchecked. About a fifth of the library was added after this comparison: most of its magnets, ordered alloys and semimetals, every crystal of over 24 atoms, and those with Pr, Nd or a noble gas.", "properties": {"valence offset": {"bar": "missed, with a mean error in a change of 0.92 eV, against a bar of 0.35 and 1.76 for predicting no change", "least_change_taken_as_resolved": "0.95 eV"}, "conduction offset": {"bar": "missed, with a mean error in a change of 0.70 eV, against a bar of 0.35 and 1.42 for predicting no change", "least_change_taken_as_resolved": "0.95 eV"}}}, "known_limit": "Our DFT code often warns that a k-mesh, which is shifted off Γ, lacks the crystal's symmetry. For 107 bulk crystals with that warning, the HSE06 gaps were within 0.1 eV of VASP's. Its effect on the slabs is untested.", "warnings": ["Nothing tests how far the two crystals would react in time, or whether this interface could be grown. Other faces, endings or oxygen contents can give very different values."], "substrate": {"formula": "K3P", "space_group": "P6_3/mmc", "lattice_lengths_A": [5.642, 5.642, 9.967], "face": "(10-11)", "cells_in_the_ending": 1, "outer_planes_before_relaxing": "K, K₂ at 0.7 Å, P at 1.5 Å, P at 2.2 Å", "on_the_relaxed_bare_face": "each element's outermost atom lies at a depth of 0.0 Å for K and 1.6 Å for P", "hse06_gap_eV": 0.87, "r2scan_rvv10_gap_without_spin_orbit_coupling_eV": 0.59, "spin_orbit_coupling_included": false, "bare_ionisation_energy_eV": 2.31, "bare_electron_affinity_eV": 1.44}, "film": {"formula": "Al2O3", "space_group": "C2/m", "lattice_lengths_A": [11.754, 2.903, 5.61], "face": "(100)", "cells_in_the_ending": 1, "outer_planes_before_relaxing": "AlO₂, Al at 0.9 Å, O₂ at 2.0 Å", "on_the_relaxed_bare_face": "each element's outermost atom lies at a depth of 0.0 Å for O and 0.3 Å for Al", "note": "The lattice lengths are the unstrained crystal's, and the bare levels the strained film's.", "hse06_gap_eV": 6.64, "r2scan_rvv10_gap_without_spin_orbit_coupling_eV": 5.57, "spin_orbit_coupling_included": false, "bare_ionisation_energy_eV": 8.0, "bare_electron_affinity_eV": 1.36}, "fit": "4 cells of Al₂O₃(100) on 1 of K₃P(10-11), with [010] along [1-210], in 62.6 Å² and 208 atoms; the film is strained by −1.1% and −2.8% in the plane and +2.1% along its normal", "values": {"valence_offset_eV": -3.64, "conduction_offset_eV": 2.13, "work_of_separation_J_per_m2": 0.51, "shortest_distance_across_A": 2.46, "interface_dipole_eV": 2.05, "alignment": "straddling (type I), with the lower conduction edge in K₃P and the higher valence edge in K₃P"}, "standard_errors": {}, "definitions": {"valence_offset_eV": "The film's valence edge less the substrate's.", "conduction_offset_eV": "The film's conduction edge less the substrate's.", "work_of_separation_J_per_m2": "The energy to part the interface into two relaxed slabs, with the film still strained.", "shortest_distance_across_A": "The shortest distance between an atom of the substrate and one of the film.", "interface_dipole_eV": "How far joining raises the film's levels against the substrate's, from where a common vacuum level puts them."}, "search": ["the learned potential PET-MAD, with D3's dispersion, relaxed 32 placings, and has a work of separation of 0.59 J/m² for this one", "K₃P ends, before relaxing and in one cell of its face, in K, K₂ at 0.7 Å, P at 1.5 Å, P at 2.2 Å", "Al₂O₃ ends, before relaxing and in one cell of its face, in AlO₂, Al at 0.9 Å, O₂ at 2.0 Å"], "other_endings": [], "bonding": "shortest distance across 2.46 Å (Al–P, the film's atom first); contacts within 1.17 times their covalent radii and 0.7 Å of both atoms' shortest: Al–P 1.6 per nm² at 2.46 Å, O–K 12.8 per nm² at 2.85–3.11 Å, Al–K 9.6 per nm² at 3.04–3.53 Å", "structure": {"cell_A": [[5.642, 0.0, 0.0], [-2.821, 11.1, 0.0], [0.0, 0.0, 64.0]], "symbols": "K K K P P K K K K K K P P K K K K K K P P K K K K K K P P K K K K K K P P K K K K K K P P K K K O O Al Al O O Al Al O O O O Al Al O O Al Al O O O O Al Al O O Al Al O O O O Al Al O O Al Al O O O O Al Al O O Al Al O O O O Al Al O O Al Al O O O O Al Al O O Al Al O O O O Al Al O O Al Al O O O O Al Al O O Al Al O O O O Al Al O O Al Al O O O O Al Al O O Al Al O O O O Al Al O O Al Al O O O O Al Al O O Al Al O O O O Al Al O O Al Al O O O O Al Al O O Al Al O O O O Al Al O O Al Al O O", "substrate_atoms": 48, "positions_from_the_learned_potential_A": [[2.81, 4.48, 7.57], [-0.0, 7.74, 7.92], [-0.0, 0.22, 7.99], [2.81, 1.78, 9.17], [2.81, 7.68, 9.56], [0.0, 10.05, 10.45], [-0.01, 2.84, 10.28], [2.82, 4.84, 11.18], [-0.0, 6.95, 11.76], [2.82, 9.3, 12.47], [2.82, 1.79, 12.59], [0.0, 4.02, 13.28], [-0.0, 9.93, 14.01], [0.0, 1.05, 14.74], [2.82, 4.74, 14.75], [-0.0, 6.96, 15.47], [2.82, 9.13, 16.22], [2.82, 0.26, 16.94], [-0.0, 3.94, 16.95], [2.82, 6.17, 17.67], [-0.0, 0.98, 18.4], [2.82, 3.21, 19.12], [-0.0, 6.89, 19.13], [2.82, 9.11, 19.85], [2.82, 0.18, 20.61], [-0.0, 2.41, 21.33], [2.82, 6.09, 21.34], [0.0, 8.32, 22.06], [2.82, 3.13, 22.79], [0.0, 5.36, 23.51], [2.82, 9.04, 23.52], [2.82, 0.16, 24.24], [0.0, 2.33, 24.99], [2.82, 4.56, 25.71], [-0.0, 8.24, 25.72], [2.82, 10.47, 26.44], [-0.0, 5.28, 27.18], [2.81, 7.56, 28.01], [-0.0, 11.04, 28.03], [0.0, 2.27, 28.58], [2.81, 4.45, 29.24], [-0.01, 6.63, 30.33], [2.82, 10.38, 30.32], [2.78, 1.57, 30.82], [2.8, 7.44, 31.48], [-0.02, 9.61, 32.63], [-0.05, 2.17, 32.25], [2.78, 4.57, 32.79], [-0.04, 6.92, 56.43], [-0.04, 10.03, 56.4], [4.19, 0.15, 56.16], [-0.04, 8.47, 55.55], [1.37, 8.45, 54.5], [4.19, 0.18, 54.34], [2.78, 0.14, 53.33], [1.37, 8.54, 52.61], [-0.04, 9.72, 52.51], [-0.04, 7.2, 52.4], [1.37, 8.38, 50.64], [-1.45, 5.85, 50.49], [-0.04, 7.03, 50.46], [1.37, 9.87, 49.66], [-0.04, 9.82, 48.64], [-0.04, 7.17, 48.59], [1.37, 7.12, 47.57], [-0.04, 9.95, 46.77], [4.19, 0.04, 46.73], [-1.45, 8.61, 46.59], [-0.04, 9.79, 44.82], [-0.04, 7.26, 44.68], [1.37, 8.44, 44.64], [2.78, 0.18, 43.84], [4.19, 0.13, 42.82], [1.37, 8.58, 42.77], [-0.04, 8.53, 41.75], [1.37, 5.81, 40.95], [-0.04, 7.0, 40.91], [-0.04, 10.02, 40.77], [4.19, 0.08, 38.99], [-1.46, 8.67, 38.84], [-0.04, 9.84, 38.84], [1.38, 7.14, 38.03], [-0.04, 7.08, 37.03], [-0.04, 9.95, 36.91], [-1.45, 9.9, 35.89], [-0.04, 7.11, 35.22], [-1.42, 8.38, 34.97], [-1.45, 5.87, 34.93], [2.78, 1.37, 56.43], [2.78, 4.48, 56.4], [4.19, 5.7, 56.16], [2.78, 2.92, 55.55], [4.19, 2.9, 54.5], [-1.45, 5.73, 54.34], [2.78, 5.69, 53.33], [4.19, 2.99, 52.61], [2.78, 4.17, 52.51], [2.78, 1.65, 52.4], [4.19, 2.83, 50.64], [1.37, 0.3, 50.49], [2.78, 1.48, 50.46], [4.19, 4.32, 49.66], [2.78, 4.27, 48.64], [2.78, 1.62, 48.59], [4.19, 1.57, 47.57], [2.78, 4.4, 46.77], [4.19, 5.59, 46.73], [1.37, 3.06, 46.59], [2.78, 4.24, 44.82], [2.78, 1.71, 44.68], [4.19, 2.89, 44.64], [2.78, 5.73, 43.84], [4.19, 5.68, 42.82], [4.19, 3.03, 42.77], [2.78, 2.98, 41.75], [4.19, 0.26, 40.95], [2.78, 1.45, 40.91], [2.78, 4.47, 40.77], [4.19, 5.64, 38.97], [1.37, 3.13, 38.87], [2.78, 4.31, 38.84], [4.18, 1.59, 38.1], [2.78, 1.57, 37.04], [2.78, 4.37, 36.9], [1.37, 4.37, 35.89], [2.78, 1.57, 35.23], [1.36, 2.82, 34.96], [1.36, 0.35, 34.95], [2.78, 6.92, 56.43], [2.78, 10.03, 56.4], [1.37, 0.15, 56.16], [2.78, 8.47, 55.55], [-1.45, 8.45, 54.5], [1.37, 0.18, 54.34], [5.6, 0.14, 53.33], [-1.45, 8.54, 52.61], [2.78, 9.72, 52.51], [2.78, 7.2, 52.4], [-1.45, 8.38, 50.64], [1.37, 5.85, 50.49], [2.78, 7.03, 50.46], [-1.45, 9.87, 49.66], [2.78, 9.82, 48.64], [2.78, 7.17, 48.59], [-1.45, 7.12, 47.57], [2.78, 9.95, 46.77], [1.37, 0.04, 46.73], [1.37, 8.61, 46.59], [2.78, 9.79, 44.82], [2.78, 7.26, 44.68], [-1.45, 8.44, 44.64], [-0.04, 0.18, 43.84], [1.37, 0.13, 42.82], [-1.45, 8.58, 42.77], [2.78, 8.53, 41.75], [-1.45, 5.81, 40.95], [2.78, 7.0, 40.91], [2.78, 10.02, 40.77], [1.37, 0.08, 38.99], [1.37, 8.67, 38.84], [2.78, 9.84, 38.84], [-1.47, 7.14, 38.03], [2.78, 7.11, 36.98], [2.78, 9.95, 36.9], [1.37, 9.9, 35.89], [2.78, 7.16, 35.1], [1.34, 8.38, 34.97], [1.37, 5.87, 34.93], [-0.04, 1.37, 56.43], [-0.04, 4.48, 56.4], [1.37, 5.7, 56.16], [-0.04, 2.92, 55.55], [1.37, 2.9, 54.5], [1.37, 5.73, 54.34], [-0.04, 5.69, 53.33], [1.37, 2.99, 52.61], [-0.04, 4.17, 52.51], [-0.04, 1.65, 52.4], [1.37, 2.83, 50.64], [4.19, 0.3, 50.49], [-0.04, 1.48, 50.46], [1.37, 4.32, 49.66], [-0.04, 4.27, 48.64], [-0.04, 1.62, 48.59], [1.37, 1.57, 47.57], [-0.04, 4.4, 46.77], [1.37, 5.59, 46.73], [4.19, 3.06, 46.59], [-0.04, 4.24, 44.82], [-0.04, 1.71, 44.68], [1.37, 2.89, 44.64], [-0.04, 5.73, 43.84], [1.37, 5.68, 42.82], [1.37, 3.03, 42.77], [-0.04, 2.98, 41.75], [1.37, 0.26, 40.95], [-0.04, 1.45, 40.91], [-0.04, 4.47, 40.77], [1.37, 5.64, 38.97], [4.19, 3.13, 38.87], [-0.04, 4.31, 38.84], [1.38, 1.59, 38.1], [-0.04, 1.56, 37.09], [-0.04, 4.37, 36.91], [4.2, 4.37, 35.89], [-0.04, 1.56, 35.32], [4.2, 2.82, 34.96], [4.19, 0.35, 34.96]], "relaxed_positions_A": [[2.81, 4.48, 7.57], [-0.0, 7.74, 7.92], [-0.0, 0.22, 7.99], [2.81, 1.78, 9.17], [2.81, 7.68, 9.56], [0.0, 10.05, 10.45], [-0.01, 2.84, 10.28], [2.82, 4.84, 11.18], [-0.0, 6.95, 11.76], [2.82, 9.3, 12.47], [2.82, 1.79, 12.59], [0.0, 4.02, 13.28], [0.0, 9.93, 14.01], [0.0, 1.05, 14.74], [2.82, 4.74, 14.75], [0.0, 6.96, 15.47], [2.82, 9.13, 16.22], [2.82, 0.26, 16.94], [0.0, 3.94, 16.95], [2.82, 6.17, 17.67], [0.0, 0.98, 18.4], [2.82, 3.21, 19.12], [0.0, 6.89, 19.13], [2.82, 9.11, 19.85], [2.82, 0.18, 20.61], [0.0, 2.41, 21.33], [2.82, 6.09, 21.34], [0.0, 8.32, 22.06], [2.82, 3.13, 22.79], [0.0, 5.36, 23.51], [2.82, 9.04, 23.52], [2.82, 0.16, 24.24], [0.0, 2.33, 24.99], [2.82, 4.56, 25.71], [0.0, 8.24, 25.72], [2.82, 10.47, 26.44], [0.0, 5.28, 27.18], [2.81, 7.51, 27.98], [-0.01, 11.07, 27.95], [-0.01, 2.21, 28.58], [2.81, 4.41, 29.21], [-0.02, 6.56, 30.55], [2.81, 10.29, 30.3], [2.8, 1.53, 30.76], [2.8, 7.42, 31.89], [-0.02, 9.67, 32.65], [-0.02, 2.04, 32.24], [2.79, 4.33, 32.77], [-0.04, 6.93, 56.34], [-0.03, 10.04, 56.32], [4.2, 0.16, 56.08], [-0.03, 8.48, 55.47], [1.38, 8.46, 54.42], [4.2, 0.19, 54.25], [2.79, 0.15, 53.25], [1.38, 8.55, 52.52], [-0.03, 9.73, 52.43], [-0.04, 7.21, 52.32], [1.38, 8.39, 50.56], [-1.44, 5.86, 50.41], [-0.03, 7.04, 50.37], [1.38, 9.88, 49.57], [-0.03, 9.83, 48.56], [-0.03, 7.18, 48.5], [1.38, 7.13, 47.49], [-0.03, 9.96, 46.69], [4.2, 0.05, 46.65], [-1.44, 8.62, 46.5], [-0.03, 9.8, 44.74], [-0.03, 7.27, 44.59], [1.38, 8.45, 44.56], [2.79, 0.19, 43.75], [4.2, 0.14, 42.74], [1.38, 8.59, 42.69], [-0.03, 8.54, 41.67], [1.38, 5.82, 40.87], [-0.03, 7.01, 40.83], [-0.03, 10.03, 40.69], [4.19, 0.09, 38.92], [-1.44, 8.68, 38.77], [-0.03, 9.84, 38.72], [1.4, 7.15, 37.91], [-0.03, 7.11, 36.92], [-0.03, 9.95, 36.82], [-1.45, 9.89, 35.8], [-0.03, 7.12, 35.11], [-1.39, 8.42, 34.83], [-1.43, 5.89, 34.76], [2.78, 1.38, 56.34], [2.79, 4.49, 56.32], [4.2, 5.71, 56.08], [2.79, 2.93, 55.47], [4.2, 2.91, 54.42], [-1.45, 5.74, 54.25], [2.79, 5.7, 53.25], [4.2, 3.0, 52.52], [2.79, 4.18, 52.43], [2.79, 1.66, 52.32], [4.2, 2.84, 50.56], [1.38, 0.31, 50.41], [2.79, 1.49, 50.37], [4.2, 4.33, 49.57], [2.79, 4.28, 48.56], [2.79, 1.63, 48.5], [4.2, 1.58, 47.49], [2.79, 4.41, 46.69], [4.2, 5.6, 46.65], [1.38, 3.07, 46.5], [2.79, 4.25, 44.74], [2.79, 1.72, 44.59], [4.2, 2.9, 44.56], [2.79, 5.74, 43.75], [4.2, 5.69, 42.74], [4.2, 3.04, 42.69], [2.79, 2.99, 41.67], [4.2, 0.27, 40.87], [2.79, 1.46, 40.83], [2.79, 4.48, 40.69], [4.2, 5.65, 38.9], [1.38, 3.15, 38.79], [2.79, 4.34, 38.71], [4.18, 1.61, 38.01], [2.79, 1.58, 36.97], [2.79, 4.38, 36.81], [1.38, 4.44, 35.78], [2.79, 1.59, 35.15], [1.37, 2.84, 34.89], [1.37, 0.37, 34.9], [2.78, 6.93, 56.34], [2.79, 10.04, 56.32], [1.38, 0.16, 56.08], [2.79, 8.48, 55.47], [-1.44, 8.46, 54.42], [1.38, 0.19, 54.25], [5.61, 0.15, 53.25], [-1.44, 8.55, 52.52], [2.79, 9.73, 52.43], [2.79, 7.21, 52.32], [-1.44, 8.39, 50.56], [1.38, 5.86, 50.41], [2.79, 7.04, 50.37], [-1.44, 9.88, 49.57], [2.79, 9.83, 48.56], [2.79, 7.18, 48.5], [-1.44, 7.13, 47.49], [2.79, 9.96, 46.69], [1.38, 0.05, 46.65], [1.38, 8.62, 46.5], [2.79, 9.8, 44.74], [2.79, 7.27, 44.59], [-1.44, 8.45, 44.56], [-0.03, 0.19, 43.75], [1.38, 0.14, 42.74], [-1.45, 8.59, 42.69], [2.79, 8.54, 41.67], [-1.44, 5.82, 40.87], [2.79, 7.01, 40.83], [2.79, 10.03, 40.69], [1.38, 0.09, 38.92], [1.37, 8.68, 38.77], [2.79, 9.84, 38.72], [-1.47, 7.15, 37.91], [2.79, 7.11, 36.92], [2.79, 9.97, 36.83], [1.38, 9.89, 35.8], [2.79, 7.23, 34.34], [1.33, 8.42, 34.83], [1.36, 5.89, 34.76], [-0.04, 1.38, 56.34], [-0.03, 4.49, 56.32], [1.38, 5.71, 56.08], [-0.03, 2.93, 55.47], [1.38, 2.91, 54.42], [1.38, 5.74, 54.25], [-0.04, 5.7, 53.25], [1.38, 3.0, 52.52], [-0.03, 4.18, 52.43], [-0.04, 1.66, 52.32], [1.38, 2.84, 50.56], [4.2, 0.31, 50.41], [-0.03, 1.49, 50.37], [1.38, 4.33, 49.57], [-0.03, 4.28, 48.56], [-0.03, 1.63, 48.5], [1.38, 1.58, 47.49], [-0.03, 4.41, 46.69], [1.38, 5.6, 46.65], [4.2, 3.07, 46.5], [-0.03, 4.25, 44.74], [-0.03, 1.72, 44.59], [1.38, 2.9, 44.56], [-0.03, 5.74, 43.75], [1.38, 5.69, 42.74], [1.38, 3.04, 42.69], [-0.03, 2.99, 41.67], [1.38, 0.27, 40.87], [-0.03, 1.46, 40.83], [-0.03, 4.48, 40.69], [1.37, 5.65, 38.9], [4.19, 3.15, 38.79], [-0.03, 4.33, 38.72], [1.39, 1.61, 38.01], [-0.03, 1.58, 37.01], [-0.03, 4.41, 36.81], [4.2, 4.44, 35.78], [-0.03, 1.59, 35.24], [4.21, 2.84, 34.89], [4.21, 0.37, 34.9]], "largest_force_eV_per_A": 0.071}, "run_times": ["structure search with the learned potential PET-MAD and D3 (208 atoms): 690 s on 16 vCPUs (AMD EPYC).", "r²SCAN+rVV10 potentials and edges of a bulk crystal in our DFT code, 2 runs (8 to 10 atoms): 5 to 7 s each on 16 vCPUs (AMD EPYC, Intel Xeon).", "HSE06 band edges of a bulk crystal in our DFT code, 2 runs (8 to 10 atoms): 8 to 27 s each on 16 vCPUs (AMD EPYC, Intel Xeon).", "r²SCAN+rVV10 relaxation of a slab in our DFT code, 2 runs (160 to 208 atoms): 109 to 1,335 s each on 16 vCPUs (AMD EPYC).", "r²SCAN+rVV10 single point of a slab in our DFT code, 2 runs (160 to 208 atoms): 130 to 299 s each on 16 vCPUs (AMD EPYC, Intel Xeon).", "r²SCAN+rVV10 relaxation of a slab in our DFT code (48 atoms): 137 s on 16 vCPUs (AMD EPYC).", "r²SCAN+rVV10 single point of a slab in our DFT code (48 atoms): 100 s on 16 vCPUs (Intel Xeon)."]}